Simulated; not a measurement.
{"formula": "Ca4GeI4", "space_group": "C2/m", "property": "Bader charges", "method": {"name": "r²SCAN+rVV10, with Bader's analysis of the density", "program": "our DFT code", "known_error": "In our tests on over 100 crystals, our DFT code's and VASP's mean charges of an element differed by 0.01 e in the median, and by about 0.3 e at most, in perchlorates, where our DFT code's match a calculation with all the electrons."}, "notes": ["A Bader charge is not an oxidation state: in a salt it's usually smaller, and in an alloy it also counts how the atoms share the space.", "Our own script averages the atoms' charges, and gives any maximum of the density on a bond between two like atoms of a non-metal or metalloid to those atoms.", "The values leave out spin–orbit coupling."], "caution": "The crystal's structure or ground state is in some doubt; see the notes after the results.", "values": {"mean_charges_e": {"Ca": 1.43, "Ge": -2.42, "I": -0.83}, "mean_basin_volumes_Å3": {"Ca": 15.3, "Ge": 47.0, "I": 50.7}}, "structure": {"cell": {"a": 14.936, "b": 4.446, "c": 10.883, "beta": 120.13}, "sites": [["Ca", "4i", 0.18, 0, 0.2744], ["Ca", "4i", 0.4183, 0, 0.0866], ["Ge", "2a", 0, 0, 0], ["I", "4i", 0.1916, 0, 0.7949], ["I", "4i", 0.3919, 0, 0.5833]], "relaxed_in": "r²SCAN+rVV10", "starting_structure": "a guess, made by putting other elements into another crystal's structure, and relaxing or resizing it with learned potentials"}, "ground_state": {"method": "r²SCAN+rVV10", "program": "our DFT code", "energy_above_hull_meV_per_atom": 0, "magnetic_order": "none"}, "notes_on_the_results": {"notes": ["The remaining notes are on the crystal's structure and ground state.", "At its size, the gap in r²SCAN+rVV10 is typically 20 to 40% too narrow, by our tests, and can be under half the real one."]}, "run_times": {"this_property": ["Our DFT code, r²SCAN+rVV10 single point with Bader charges (9 atoms, 144 k-points): 12 s on 16 vCPUs (Intel Xeon)."]}}